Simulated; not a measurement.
{"property": "ideal shear strength", "host": "InAs", "host_structure": "zinc-blende", "load": "shear on (1 1 1) along [1 -1 0]", "series": ["Ideal strengths of zinc-blende InAs", "The ideal strength of zinc-blende crystals in shear on (1 1 1) along [1 -1 0]"], "definition": "The crystal's (1 1 1) planes, whose normal is z, are sheared evenly towards [1 -1 0], which is x, with its atoms and the other five stresses relaxed. The ideal strength is the first peak of the true stress against the engineering strain, along a path that keeps the cell's periodicity and the symmetry that the load leaves. It is an upper bound for a crystal with no defects, and real ones usually fail far below it.", "method": "r²SCAN, PBEsol and RPBE each relaxed the crystal and followed its own path, in VASP 6.6.1 (a patched build), in a cell of 2 atoms with 4,096 k-points and Gaussian smearing of 0.1 eV. All values are from plane waves to 600 eV and the PAW datasets In_d_GW and As_d. Stresses were corrected for the basis's Pulay stress. An optimiser of ours relaxed whatever the load's symmetry leaves free, until what was left should change the stress by about 1% or 0.02 GPa, though a point, even the peak, can be some 6% high where the crystal is about to give way. The highest point was then nudged, within that symmetry, and relaxed again more tightly. A fall of under 2% or 0.03 GPa isn't counted as a peak. The peak is the highest calculated point, so its strain can be off by half a step, and its stress can be about 2% low. HSE06 is a single point at r²SCAN's peak, on 125 k-points. Its stress is the slope of its energy along that path, with r²SCAN's change to the finer mesh added, so it only estimates its own peak. The runs had no spin, and at the highest stress a start from parallel moments found no lower state. r²SCAN's path was tested near its highest stress, and further back if it was unstable there. The test took the phonons by finite displacements (Phonopy), at the 16 wavevectors of a supercell of 32 atoms with 36 k-points, and long waves in every direction from the elastic constants under that stress. It misses instabilities at other wavevectors, and any that has healed by that strain. Wavevectors are in the conventional cell's reciprocal vectors. Gaps are those on the k-mesh. There is no spin–orbit coupling, zero-point motion or temperature.", "known_errors": "On the cases calculated so far, the main method missed its check against published measurements, most of them taken from abstracts or at second hand: a crystal's lowest limit in shear differed from the stress at an indenter's first pop-in by 38% (1.9 GPa) at the median of 22 crystals, and was the higher in 12, and the order was right in 83% of the pairs whose measurements differ by over 30%. In a sample of cases, a finer k-mesh with less smearing moved most peaks by under 1%, but several metals' by up to 7%. Where a curve pauses, the mesh can also decide whether that pause counts as the first peak, and so change the value severalfold. Single points in a second code, our DFT code, on the same structures gave most peak stresses within 2%, and all over 1 GPa within 6%. Where PBEsol's peak was estimated in the same way as HSE06's, as a test, it missed that functional's own by 1% at the median, but by over 10% in a few cases.", "doubts": ["Some of these results are doubtful; see the notes after them."], "peak_stress_GPa": {"r2SCAN": 4.4, "PBEsol": 3.67, "RPBE": 3.89, "HSE06": 4.95}, "strain_at_the_peak_percent": {"r2SCAN": 31.5, "PBEsol": 28.0, "RPBE": 33.3}, "how_the_path_ends": {"r2SCAN, PBEsol and RPBE": "The stress passes through a smooth peak."}, "earlier_instability": "In r²SCAN no tested phonon or long wave is clearly unstable at a strain of 28.0%, where the stress is 97% of its highest.", "peak_stress_over_modulus_under_this_load_r2SCAN": 0.194, "unstrained_crystal": {"space_group": "F-43m (216)", "conventional_cell_to_which_the_indices_refer": {"r2SCAN": {"a_ang": 6.11}, "PBEsol": {"a_ang": 6.086}, "RPBE": {"a_ang": 6.255}}, "modulus_under_this_load_from_the_elastic_constants_r2SCAN_GPa": 22.6, "the_same_from_a_parabola_through_the_path's_first_three_points_r2SCAN_GPa": 22.7, "structure_r2SCAN": {"cell_ang": [[-2.16, -1.247, 3.528], [2.16, -1.247, 3.528], [0.0, 2.494, 3.528]], "atoms_ang": ["In 0.000 0.000 0.000", "As 0.000 0.000 2.646"]}}, "path_r2SCAN": {"columns": ["strain_percent", "stress_GPa", "energy_meV_per_atom", "volume_change_percent", "strain_along_z_percent", "the_In–As_bond_that_stretches_most_ang", "gap_eV"], "rows": ["0.0 | 0.0 | 0.0 | 0.0 | 0.0 | 2.646 | 0.0", "1.4 | 0.32 | 0.4 | 0.0 | 0.0 | 2.646 | 0.0", "3.5 | 0.78 | 2.4 | 0.0 | 0.0 | 2.647 | 0.0", "7.0 | 1.54 | 9.7 | -0.1 | 0.0 | 2.65 | 0.0", "10.5 | 2.23 | 21.6 | -0.3 | 0.1 | 2.655 | 0.12", "14.0 | 2.84 | 37.8 | -0.5 | 0.1 | 2.663 | 0.16", "17.5 | 3.34 | 57.6 | -0.9 | 0.0 | 2.671 | 0.17", "21.0 | 3.76 | 80.7 | -1.4 | -0.1 | 2.681 | 0.11", "24.5 | 4.07 | 106.4 | -2.0 | -0.3 | 2.693 | 0.0", "28.0 | 4.28 | 134.1 | -2.7 | -0.6 | 2.706 | 0.0", "31.5 | 4.4 | 162.8 | -3.5 | -0.9 | 2.719 | 0.0", "35.0 | 4.36 | 191.6 | -4.6 | -1.3 | 2.732 | 0.0", "38.5 | 4.07 | 219.0 | -5.8 | -1.8 | 2.743 | 0.0"]}, "path_PBEsol_strain_percent_and_stress_GPa": "0.0 0.0; 1.4 0.29; 3.5 0.73; 7.0 1.42; 10.5 2.05; 14.0 2.6; 17.5 3.05; 21.0 3.38; 24.5 3.59; 28.0 3.67; 31.5 3.59", "path_RPBE_strain_percent_and_stress_GPa": "0.0 0.0; 1.4 0.28; 3.5 0.69; 7.0 1.35; 10.5 1.96; 14.0 2.5; 17.5 2.96; 21.0 3.32; 24.5 3.6; 28.0 3.77; 31.5 3.86; 33.3 3.89; 35.0 3.86; 36.8 3.74; 38.5 3.54", "at_the_highest_stress_r2SCAN": {"space_group": "P1 (1)", "stresses_xx_yy_zz_yz_xz_xy_GPa_tension_positive": [0.0, -0.01, 0.02, 0.0, 4.4, 0.0], "bonds_in_the_cell_with_their_lengths_unstrained_and_here_ang": ["1 In–As: 2.65 to 2.72", "1 In–As: 2.65 to 2.71", "1 In–As: 2.65 to 2.64", "1 In–As: 2.65 to 2.62"], "structure": {"cell_ang": [[-1.069, -1.698, 3.497], [3.057, -1.698, 3.497], [1.346, 2.115, 3.497]], "atoms_ang": ["In -0.053 -0.003 0.045", "As 0.886 -0.317 2.577"]}}, "gaps_there_on_HSE06's_mesh_eV": {"HSE06": 0.07, "r2SCAN": 0.0}, "notes_on_the_results": {"doubts": ["HSE06's estimate is rough, since on its coarser k-mesh the same estimate of r²SCAN's own stress is 5% off."]}, "run_times": ["r²SCAN relaxation of the crystal, in VASP (2 atoms): 173 s on 16 vCPUs (AMD EPYC).", "r²SCAN relaxations along the path, in VASP, 7 runs (2 atoms): 1,241 to 2,024 s each on 16 vCPUs (AMD EPYC, Intel Xeon).", "r²SCAN single point at the peak, and a trial of moments, in VASP (2 atoms): 1,333 s on 16 vCPUs (AMD EPYC).", "HSE06 single point at the peak, in VASP (2 atoms): 1,908 s on 32 vCPUs (AMD EPYC).", "r²SCAN single point at the peak, in VASP (2 atoms): 31 s on 16 vCPUs (Intel Xeon).", "r²SCAN phonons and stiffness of the unstrained crystal, in VASP (32 atoms): 4,674 s on 32 vCPUs (AMD EPYC).", "r²SCAN phonons and stiffness of the strained crystal, in VASP (32 atoms): 22,216 s on 32 vCPUs (AMD EPYC).", "PBEsol relaxation of the crystal, in VASP (2 atoms): 38 s on 16 vCPUs (AMD EPYC).", "PBEsol relaxations along the path, in VASP, 3 runs (2 atoms): 1,220 to 1,682 s each on 16 vCPUs (AMD EPYC, Intel Xeon).", "RPBE relaxation of the crystal, in VASP (2 atoms): 62 s on 16 vCPUs (AMD EPYC).", "RPBE relaxations along the path, in VASP, 5 runs (2 atoms): 1,125 to 1,769 s each on 16 vCPUs (AMD EPYC, Intel Xeon)."]}